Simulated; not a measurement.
{"material": "amorphous As₂₇Ge₁₂Sb₅Se₅₆", "family": "chalcogenide glasses", "design": {"Ge": 12, "As": 27, "Sb": 5, "Si": 0, "Ga": 0, "chalcogens": {"Se": 100}}, "nominal_atomic_percent": {"As": 27, "Ge": 12, "Sb": 5, "Se": 56.0}, "method": "One small cell of this glass, which a learned potential quenched from the melt. r²SCAN-D3 in the DFT code relaxed the atoms without spin, in a cell whose volume the potential had set, and HSE06 was run on the result. A gap lies between a cell's highest filled and lowest empty levels at Γ. The gap without tail states leaves about four orbitals per hundred atoms out of each band. The formation energy is from the elements' crystals, with no correction. The quench is many orders of magnitude faster than any real melt's, and the glass has no hydrogen or pores, so a deposited film may be denser or lighter. This composition may crystallise or unmix when it is really melted. In tests r²SCAN-D3 lowered the potential's resting cells by 20 to 75 meV/atom, so the potential's structures are approximate.", "check_against_measurements": "None of these values has been checked against measurements.", "atoms_in_the_cell": {"As": 22, "Ge": 10, "Sb": 4, "Se": 46}, "shows_crystalline_order": false, "formation_energy_ev_per_atom": -0.101, "r2scan_gap_ev": 1.332, "r2scan_gap_without_tail_states_ev": 1.699, "hse06_gap_ev": 1.775, "hse06_gap_without_tail_states_ev": 2.181, "relaxation": {"converged": true, "steps": 20, "energy_change_ev": -4.396, "largest_force_left_ev_per_angstrom": 0.02}, "structure_from_the_learned_potential": {"cubic_cell_side_angstrom": 13.626, "positions_angstrom": {"As": [[9.67, 0.899, 0.008], [1.383, 8.894, 6.46], [12.792, 13.076, 3.45], [10.323, 10.371, 7.355], [1.136, 13.242, 12.618], [12.985, 1.125, 1.564], [2.024, 11.622, 9.269], [2.299, 1.318, 3.207], [0.277, 4.899, 11.244], [12.535, 2.561, 6.465], [8.764, 10.691, 9.688], [4.896, 1.659, 10.533], [6.581, 6.93, 0.63], [11.1, 6.359, 12.873], [0.342, 7.728, 1.306], [2.261, 7.968, 11.433], [1.432, 9.376, 13.365], [11.468, 0.831, 11.753], [8.998, 12.107, 6.125], [9.912, 6.634, 2.826], [8.968, 8.482, 6.603], [13.114, 4.544, 7.913]], "Ge": [[6.209, 6.779, 7.647], [7.694, 12.628, 2.283], [3.621, 8.545, 7.447], [1.078, 1.508, 9.104], [4.085, 7.165, 0.851], [0.231, 9.457, 3.108], [5.64, 0.927, 1.075], [9.153, 4.866, 6.111], [7.79, 9.177, 12.293], [12.327, 7.0, 5.164]], "Sb": [[6.78, 3.624, 12.736], [4.863, 4.03, 2.967], [5.777, 10.806, 5.034], [8.871, 2.14, 9.349]], "Se": [[3.556, 9.494, 0.853], [11.928, 9.249, 4.504], [10.13, 2.666, 6.205], [12.804, 4.711, 13.385], [2.865, 11.934, 11.513], [6.766, 7.07, 11.838], [2.958, 6.054, 12.692], [11.927, 5.425, 3.453], [1.245, 1.778, 11.487], [1.71, 3.65, 8.266], [13.596, 11.468, 1.843], [11.938, 4.163, 9.969], [10.668, 6.64, 7.002], [0.485, 2.855, 2.767], [7.14, 4.607, 7.385], [5.439, 12.238, 1.492], [9.422, 12.213, 0.665], [6.505, 1.025, 8.905], [4.104, 10.506, 8.688], [9.481, 5.416, 0.789], [9.049, 3.664, 11.506], [0.049, 7.285, 10.769], [8.238, 5.328, 3.972], [0.953, 6.602, 5.858], [5.372, 8.151, 5.739], [6.91, 11.641, 7.199], [2.249, 9.675, 4.356], [8.273, 10.888, 3.999], [3.245, 6.082, 2.798], [5.275, 4.012, 10.662], [1.096, 13.529, 4.801], [3.5, 2.704, 4.753], [12.64, 12.358, 11.844], [12.604, 0.869, 8.172], [6.497, 0.952, 12.402], [11.795, 8.335, 0.51], [9.758, 13.516, 10.367], [7.516, 9.139, 1.027], [10.769, 1.953, 1.887], [7.335, 1.352, 2.693], [6.757, 10.96, 11.182], [2.759, 0.063, 8.252], [7.882, 8.129, 8.745], [4.114, 6.634, 8.769], [9.978, 9.484, 11.402], [3.955, 2.614, 0.912]]}}, "structure_relaxed_by_dft": {"cubic_cell_side_angstrom": 13.626, "positions_angstrom": {"As": [[9.636, 0.975, 13.526], [1.542, 8.967, 6.275], [12.638, 12.948, 3.652], [10.885, 10.381, 8.542], [0.947, 12.845, 12.381], [12.85, 0.896, 1.665], [2.107, 11.447, 8.768], [2.218, 1.12, 3.282], [0.396, 4.757, 11.348], [12.743, 2.486, 6.477], [8.782, 10.594, 9.944], [4.71, 1.671, 10.567], [6.449, 6.731, 0.942], [11.098, 6.226, 12.869], [0.275, 7.573, 1.396], [2.328, 7.86, 11.732], [1.338, 9.262, 13.528], [11.286, 0.673, 11.63], [9.895, 11.558, 6.615], [10.067, 6.6, 2.78], [9.517, 9.108, 6.967], [13.259, 4.499, 7.956]], "Ge": [[6.918, 6.885, 6.869], [7.413, 12.91, 2.058], [3.985, 8.808, 6.841], [1.071, 1.324, 9.071], [4.011, 7.102, 1.156], [0.067, 9.377, 3.087], [5.44, 1.229, 0.873], [9.438, 4.605, 6.023], [7.45, 9.257, 12.608], [12.461, 6.83, 5.3]], "Sb": [[6.721, 4.022, 12.396], [4.738, 3.944, 3.162], [6.062, 11.92, 5.536], [8.658, 2.118, 9.093]], "Se": [[3.491, 9.413, 0.926], [11.936, 9.067, 4.705], [10.407, 2.429, 5.816], [12.773, 4.615, 13.408], [2.507, 11.483, 11.155], [6.459, 6.951, 12.184], [2.873, 5.921, 13.048], [12.073, 5.389, 3.472], [1.185, 1.43, 11.458], [1.823, 3.438, 8.384], [13.164, 11.346, 1.909], [12.148, 4.042, 10.018], [10.937, 6.147, 7.071], [0.467, 2.651, 2.684], [7.537, 4.484, 7.427], [5.086, 12.606, 1.495], [9.188, 12.338, 0.589], [6.228, 1.13, 8.821], [4.329, 10.549, 8.467], [9.542, 5.29, 0.853], [8.903, 3.813, 11.08], [0.247, 7.077, 10.716], [8.356, 5.342, 4.048], [1.11, 6.602, 5.957], [5.559, 9.378, 5.123], [7.795, 12.363, 7.45], [2.202, 9.668, 4.107], [8.047, 11.618, 3.885], [3.244, 6.06, 3.183], [4.874, 4.063, 10.613], [0.978, 13.408, 4.902], [3.301, 2.566, 4.863], [12.386, 12.155, 11.603], [12.546, 0.795, 8.209], [6.424, 1.16, 12.29], [11.74, 8.198, 0.553], [9.38, 13.48, 10.429], [7.335, 8.938, 1.359], [10.738, 1.939, 1.819], [7.259, 1.689, 2.333], [6.181, 10.807, 11.625], [2.812, 0.024, 8.11], [7.603, 8.862, 8.463], [4.58, 6.638, 7.556], [9.664, 9.284, 11.749], [3.799, 2.903, 0.932]]}}, "run_times": ["a learned potential's quench at 0.5 K/ps in LAMMPS, 4 melts to a run, 4 runs (400 atoms): 8,102 to 8,425 s each on 4 vCPUs (AMD EPYC).", "a learned potential's quench of 6 small cells in LAMMPS (82 atoms): 215 s on 4 vCPUs (AMD EPYC).", "r²SCAN-D3 relaxation, 6 runs (80 to 82 atoms): 113 to 805 s each on 16 vCPUs (AMD EPYC, Intel Xeon).", "r²SCAN-D3 single point, 6 runs (80 to 82 atoms): 13 to 31 s each on 16 vCPUs (AMD EPYC, Intel Xeon).", "HSE06 single point, 6 runs (80 to 82 atoms): 32 to 91 s each on 16 vCPUs (AMD EPYC, Intel Xeon)."]}